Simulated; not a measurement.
{"material": "P4/nmm SnO(001) on P-3m1 Ag₂BaS₂(0001)", "family": "junctions of semiconductors and insulators", "design": {"substrate": "Ag2BaS2", "film": "SnO", "fit": 1}, "method": "One abrupt interface between two stoichiometric slabs in vacuum, at 0 K, with the film strained to the substrate. Indices are on the axes of each space group's standard setting. Each crystal was relaxed beforehand in r²SCAN+rVV10 in VASP. The learned potential PET-MAD ranked its faces and endings, and with D3 chose the arrangement, and but for magnetic metals and some other magnets set the film's thinning and inner displacements and each slab's far face, which DFT holds as they are. r²SCAN+rVV10 in our DFT code (PAW, 480 eV, dipole correction) relaxed up to 6 Å on each side of the interface, and the same atoms of each slab alone, for up to three pairs of endings. The values are those of the pair with the highest work of separation less the cost of its two cuts, which is the potential's less what the bare slabs gain in DFT. Band edges are those of the unstrained bulk crystals in HSE06, plus any spin–orbit shift from r²SCAN in VASP, lined up by the atoms' potentials in each slab's middle, and followed to the interface along any field there.", "check_against_measurements": {"summary": "The valence offsets were compared with published measurements on 103 pairs, whatever face was measured, and the conduction offsets on 40, many of them derived from measured gaps. They were 0.91 and 0.93 eV off (root mean square). Half of the valence offsets were within 0.38 eV, but 19 missed by over 1 eV, and the worst by 3.9 eV. Sorted afterwards, those with a face that is said to be made neutral by a partly filled plane, or with a warning of a field, did no better than predicting no change, and those with a gap of over 6 eV were about 1.2 eV off. The work and the dipole are unchecked. About a fifth of the library was added after this comparison: most of its magnets, ordered alloys and semimetals, every crystal of over 24 atoms, and those with Pr, Nd or a noble gas.", "properties": {"valence offset": {"bar": "missed, with a mean error in a change of 0.92 eV, against a bar of 0.35 and 1.76 for predicting no change", "least_change_taken_as_resolved": "0.95 eV"}, "conduction offset": {"bar": "missed, with a mean error in a change of 0.70 eV, against a bar of 0.35 and 1.42 for predicting no change", "least_change_taken_as_resolved": "0.95 eV"}}}, "warnings": ["Nothing tests how far the two crystals would react in time, or whether this interface could be grown. Other faces, endings or oxygen contents can give very different values."], "caution": "Some of these results are doubtful; see the notes after them.", "substrate": {"formula": "Ag2BaS2", "space_group": "P-3m1", "lattice_lengths_A": [4.353, 4.353, 7.203], "face": "(0001)", "cells_in_the_ending": 1, "outer_planes_before_relaxing": "Ag, S at 0.9 Å, Ba at 2.7 Å", "on_the_relaxed_bare_face": "each element's outermost atom lies at a depth of 0.0 Å for Ag, 0.5 Å for S and 2.4 Å for Ba", "hse06_gap_eV": 1.99, "r2scan_rvv10_gap_without_spin_orbit_coupling_eV": 1.36, "spin_orbit_coupling_included": true, "bare_ionisation_energy_eV": 5.6, "bare_electron_affinity_eV": 3.61}, "film": {"formula": "SnO", "space_group": "P4/nmm", "lattice_lengths_A": [3.797, 3.797, 4.771], "face": "(001)", "cells_in_the_ending": 1, "outer_planes_before_relaxing": "Sn, O₂ at 1.2 Å, Sn at 2.3 Å", "on_the_relaxed_bare_face": "each element's outermost atom lies at a depth of 0.0 Å for Sn and 1.1 Å for O", "note": "The lattice lengths are the unstrained crystal's, and the bare levels the strained film's.", "hse06_gap_eV": 0.24, "r2scan_rvv10_gap_without_spin_orbit_coupling_eV": -0.01, "spin_orbit_coupling_included": true, "bare_ionisation_energy_eV": 4.39, "bare_electron_affinity_eV": 4.15}, "fit": "6 cells of SnO(001) on 5 of Ag₂BaS₂(0001), with [010] along [1-100], in 82.0 Å² and 220 atoms; the film is strained by −0.7% and −4.5% in the plane and +2.3% along its normal", "values": {"valence_offset_eV": 0.41, "conduction_offset_eV": -1.33, "work_of_separation_J_per_m2": 0.63, "shortest_distance_across_A": 2.69, "interface_dipole_eV": -0.8, "alignment": "straddling (type I), with the lower conduction edge in SnO and the higher valence edge in SnO"}, "standard_errors": {}, "definitions": {"valence_offset_eV": "The film's valence edge less the substrate's.", "conduction_offset_eV": "The film's conduction edge less the substrate's.", "work_of_separation_J_per_m2": "The energy to part the interface into two relaxed slabs, with the film still strained.", "shortest_distance_across_A": "The shortest distance between an atom of the substrate and one of the film.", "interface_dipole_eV": "How far joining raises the film's levels against the substrate's, from where a common vacuum level puts them."}, "search": ["the learned potential PET-MAD, with D3's dispersion, relaxed 32 placings, and has a work of separation of 0.76 J/m² for this one", "Ag₂BaS₂ ends, before relaxing and in one cell of its face, in Ag, S at 0.9 Å, Ba at 2.7 Å", "SnO ends, before relaxing and in one cell of its face, in Sn, O₂ at 1.2 Å, Sn at 2.3 Å"], "other_endings": [], "bonding": "shortest distance across 2.69 Å (Sn–Ag, the film's atom first); contacts within 1.17 times their covalent radii and 0.7 Å of both atoms' shortest: Sn–Ag 6.1 per nm² at 2.69–2.96 Å", "structure": {"cell_A": [[0.0, 7.539, 0.0], [-10.882, -3.769, 0.0], [0.0, 0.0, 64.8]], "symbols": "Ag S Ba S Ag Ag S Ba S Ag Ag S Ba S Ag Ag S Ba S Ag Ag S Ba S Ag Ag S Ba S Ag Ag S Ba S Ag Ag S Ba S Ag Ag S Ba S Ag Ag S Ba S Ag Ag S Ba S Ag Ag S Ba S Ag Ag S Ba S Ag Ag S Ba S Ag Ag S Ba S Ag Ag S Ba S Ag Ag S Ba S Ag Ag S Ba S Ag Ag S Ba S Ag Ag S Ba S Ag Sn O O Sn Sn O O Sn Sn O O Sn Sn O O Sn Sn O O Sn Sn O O Sn Sn O O Sn Sn O O Sn Sn O O Sn Sn O O Sn Sn O O Sn Sn O O Sn Sn O O Sn Sn O O Sn Sn O O Sn Sn O O Sn Sn O O Sn Sn O O Sn Sn O O Sn Sn O O Sn Sn O O Sn Sn O O Sn Sn O O Sn Sn O O Sn Sn O O Sn Sn O O Sn Sn O O Sn Sn O O Sn Sn O O Sn Sn O O Sn", "substrate_atoms": 100, "positions_from_the_learned_potential_A": [[-6.53, 1.26, 6.6], [-8.7, 2.51, 7.08], [-8.7, 0.0, 9.0], [-6.53, 1.26, 10.85], [-8.71, 2.51, 11.73], [-6.53, 1.26, 13.51], [-8.71, 2.51, 14.38], [-8.71, 0.0, 16.22], [-6.53, 1.26, 18.07], [-8.71, 2.51, 18.93], [-6.53, 1.26, 20.71], [-8.71, 2.51, 21.58], [-8.71, 0.0, 23.43], [-6.53, 1.26, 25.27], [-8.71, 2.51, 26.14], [-6.53, 1.26, 27.92], [-8.71, 2.51, 28.79], [-8.71, -0.02, 30.67], [-6.56, 1.24, 32.46], [-8.7, 2.47, 33.3], [-2.17, 1.26, 6.6], [-4.35, 2.51, 7.08], [-4.35, 0.0, 9.0], [-2.17, 1.26, 10.85], [-4.35, 2.51, 11.73], [-2.18, 1.26, 13.51], [-4.35, 2.51, 14.38], [-4.35, 0.0, 16.22], [-2.18, 1.26, 18.07], [-4.35, 2.51, 18.93], [-2.18, 1.26, 20.71], [-4.35, 2.51, 21.58], [-4.35, 0.0, 23.43], [-2.18, 1.26, 25.27], [-4.35, 2.51, 26.14], [-2.18, 1.26, 27.92], [-4.36, 2.52, 28.78], [-4.36, -0.0, 30.65], [-2.23, 1.25, 32.47], [-4.38, 2.51, 33.3], [-4.35, 5.02, 6.6], [-6.53, -1.26, 7.08], [-6.53, 3.77, 9.0], [-4.35, 5.02, 10.85], [-6.53, -1.26, 11.73], [-4.35, 5.03, 13.51], [-6.53, -1.26, 14.38], [-6.53, 3.77, 16.22], [-4.35, 5.03, 18.07], [-6.53, -1.26, 18.93], [-4.35, 5.03, 20.71], [-6.53, -1.26, 21.58], [-6.53, 3.77, 23.43], [-4.35, 5.03, 25.27], [-6.53, -1.26, 26.14], [-4.35, 5.03, 27.92], [-6.53, -1.27, 28.77], [-6.54, 3.78, 30.69], [-4.3, 5.02, 32.46], [-6.45, -1.21, 33.4], [-8.7, -2.51, 6.6], [-10.88, -1.26, 7.08], [-10.88, 3.77, 9.0], [-8.7, -2.51, 10.85], [0.0, 2.51, 11.73], [-8.71, -2.51, 13.51], [0.0, 2.51, 14.38], [0.0, 0.0, 16.22], [-8.71, -2.51, 18.07], [0.0, 2.51, 18.93], [-8.71, -2.51, 20.71], [0.0, 2.51, 21.58], [0.0, 0.0, 23.43], [-8.71, -2.51, 25.27], [0.0, 2.51, 26.14], [-8.71, -2.51, 27.92], [-10.88, -1.27, 28.77], [-10.88, -3.76, 30.69], [-8.7, -2.5, 32.55], [-0.1, 2.59, 33.41], [-10.88, 1.26, 6.6], [-2.17, 6.28, 7.08], [-2.17, 3.77, 9.0], [-10.88, 1.26, 10.85], [-2.18, 6.28, 11.73], [0.0, 5.03, 13.51], [-2.18, 6.28, 14.38], [-2.18, 3.77, 16.22], [0.0, 5.03, 18.07], [-2.18, 6.28, 18.93], [0.0, 5.03, 20.71], [-2.18, 6.28, 21.58], [-2.18, 3.77, 23.43], [0.0, 5.03, 25.27], [-2.18, 6.28, 26.14], [0.0, 5.03, 27.92], [-2.17, 6.29, 28.78], [-2.17, 3.76, 30.65], [-10.86, 1.25, 32.46], [-2.16, 6.27, 33.3], [-6.94, 4.67, 58.2], [-6.94, 2.79, 57.04], [-8.76, -2.87, 56.96], [-8.76, 2.79, 55.82], [-6.94, 4.67, 53.19], [-6.94, 2.78, 52.04], [-8.75, -2.87, 51.97], [-8.75, 2.78, 50.82], [-6.94, 4.67, 48.31], [-6.94, 2.78, 47.16], [-8.75, -2.87, 47.09], [-8.75, 2.78, 45.94], [-6.94, 4.67, 43.43], [-6.94, 2.78, 42.28], [-8.75, -2.87, 42.21], [-8.75, 2.78, 41.06], [-6.94, 4.66, 38.29], [-6.91, 2.78, 37.1], [-8.76, -2.89, 37.05], [-8.75, 2.76, 35.97], [-6.94, 0.9, 58.2], [-6.94, -0.98, 57.04], [-8.76, 0.9, 56.96], [-8.76, -0.98, 55.82], [-6.94, 0.9, 53.19], [-6.94, -0.99, 52.04], [-8.75, 0.9, 51.97], [-8.75, -0.99, 50.82], [-6.94, 0.9, 48.31], [-6.94, -0.99, 47.16], [-8.75, 0.9, 47.09], [-8.75, -0.99, 45.94], [-6.94, 0.9, 43.43], [-6.94, -0.99, 42.28], [-8.75, 0.9, 42.21], [-8.75, -0.99, 41.06], [-6.92, 0.92, 38.33], [-6.95, -0.97, 37.22], [-8.76, 0.94, 37.15], [-8.76, -0.95, 35.93], [-10.57, -2.87, 58.2], [-10.57, 2.79, 57.04], [-1.5, 0.9, 56.96], [-1.5, 6.56, 55.82], [-10.56, -2.87, 53.19], [-10.56, 2.78, 52.04], [-1.5, 0.9, 51.97], [-1.5, 6.55, 50.82], [-10.56, -2.87, 48.31], [-10.56, 2.78, 47.16], [-1.5, 0.9, 47.09], [-1.5, 6.55, 45.94], [-10.56, -2.87, 43.43], [-10.56, 2.78, 42.28], [-1.5, 0.9, 42.21], [-1.5, 6.55, 41.06], [-10.57, -2.88, 38.29], [-10.59, 2.78, 37.1], [-1.5, 0.89, 37.03], [-1.53, 6.54, 35.93], [-10.57, 0.9, 58.2], [-10.57, -0.98, 57.04], [-1.5, 4.67, 56.96], [-1.5, 2.79, 55.82], [-10.56, 0.9, 53.19], [-10.56, -0.99, 52.04], [-1.5, 4.67, 51.97], [-1.5, 2.78, 50.82], [-10.56, 0.9, 48.31], [-10.56, -0.99, 47.16], [-1.5, 4.67, 47.09], [-1.5, 2.78, 45.94], [-10.56, 0.9, 43.43], [-10.56, -0.99, 42.28], [-1.5, 4.67, 42.21], [-1.5, 2.78, 41.06], [-10.58, 0.92, 38.33], [-10.56, -0.97, 37.23], [-1.5, 4.69, 37.06], [-1.43, 2.79, 35.94], [-3.32, 0.9, 58.2], [-3.32, -0.98, 57.04], [-5.13, 0.9, 56.96], [-5.13, -0.98, 55.82], [-3.31, 0.9, 53.19], [-3.31, -0.99, 52.04], [-5.12, 0.9, 51.97], [-5.12, -0.99, 50.82], [-3.31, 0.9, 48.31], [-3.31, -0.99, 47.16], [-5.12, 0.9, 47.09], [-5.12, -0.99, 45.94], [-3.31, 0.9, 43.43], [-3.31, -0.99, 42.28], [-5.12, 0.9, 42.21], [-5.12, -0.99, 41.06], [-3.31, 0.9, 38.27], [-3.35, -0.98, 37.11], [-5.12, 0.91, 37.04], [-5.2, -0.98, 35.93], [-3.32, 4.67, 58.2], [-3.32, 2.79, 57.04], [-5.13, 4.67, 56.96], [-5.13, 2.79, 55.82], [-3.31, 4.67, 53.19], [-3.31, 2.78, 52.04], [-5.12, 4.67, 51.97], [-5.12, 2.78, 50.82], [-3.31, 4.67, 48.31], [-3.31, 2.78, 47.16], [-5.12, 4.67, 47.09], [-5.12, 2.78, 45.94], [-3.31, 4.67, 43.43], [-3.31, 2.78, 42.28], [-5.12, 4.67, 42.21], [-5.12, 2.78, 41.06], [-3.32, 4.67, 38.27], [-3.28, 2.79, 37.11], [-5.13, 4.66, 37.02], [-5.09, 2.78, 35.93]], "relaxed_positions_A": [[-6.53, 1.26, 6.6], [-8.7, 2.51, 7.08], [-8.7, 0.0, 9.0], [-6.53, 1.26, 10.85], [-8.71, 2.51, 11.73], [-6.53, 1.26, 13.51], [-8.71, 2.51, 14.38], [-8.71, 0.0, 16.22], [-6.53, 1.26, 18.07], [-8.71, 2.51, 18.93], [-6.53, 1.26, 20.71], [-8.71, 2.51, 21.58], [-8.71, 0.0, 23.43], [-6.53, 1.26, 25.27], [-8.71, 2.51, 26.14], [-6.53, 1.26, 27.92], [-8.71, 2.52, 28.8], [-8.71, -0.01, 30.63], [-6.55, 1.24, 32.5], [-8.7, 2.48, 33.26], [-2.17, 1.26, 6.6], [-4.35, 2.51, 7.08], [-4.35, 0.0, 9.0], [-2.17, 1.26, 10.85], [-4.35, 2.51, 11.73], [-2.18, 1.26, 13.51], [-4.35, 2.51, 14.38], [-4.35, 0.0, 16.22], [-2.18, 1.26, 18.07], [-4.35, 2.51, 18.93], [-2.18, 1.26, 20.71], [-4.35, 2.51, 21.58], [-4.35, 0.0, 23.43], [-2.18, 1.26, 25.27], [-4.35, 2.51, 26.14], [-2.18, 1.26, 27.92], [-4.36, 2.52, 28.79], [-4.36, -0.0, 30.63], [-2.22, 1.25, 32.52], [-4.36, 2.5, 33.28], [-4.35, 5.02, 6.6], [-6.53, -1.26, 7.08], [-6.53, 3.77, 9.0], [-4.35, 5.02, 10.85], [-6.53, -1.26, 11.73], [-4.35, 5.03, 13.51], [-6.53, -1.26, 14.38], [-6.53, 3.77, 16.22], [-4.35, 5.03, 18.07], [-6.53, -1.26, 18.93], [-4.35, 5.03, 20.71], [-6.53, -1.26, 21.58], [-6.53, 3.77, 23.43], [-4.35, 5.03, 25.27], [-6.53, -1.26, 26.14], [-4.35, 5.03, 27.92], [-6.53, -1.26, 28.78], [-6.53, 3.78, 30.66], [-4.31, 5.02, 32.51], [-6.5, -1.24, 33.32], [-8.7, -2.51, 6.6], [-10.88, -1.26, 7.08], [-10.88, 3.77, 9.0], [-8.7, -2.51, 10.85], [0.0, 2.51, 11.73], [-8.71, -2.51, 13.51], [0.0, 2.51, 14.38], [0.0, 0.0, 16.22], [-8.71, -2.51, 18.07], [0.0, 2.51, 18.93], [-8.71, -2.51, 20.71], [0.0, 2.51, 21.58], [0.0, 0.0, 23.43], [-8.71, -2.51, 25.27], [0.0, 2.51, 26.14], [-8.71, -2.51, 27.92], [-10.88, -1.26, 28.78], [-10.88, -3.76, 30.66], [-8.7, -2.5, 32.57], [-0.03, 2.54, 33.31], [-10.88, 1.26, 6.6], [-2.17, 6.28, 7.08], [-2.17, 3.77, 9.0], [-10.88, 1.26, 10.85], [-2.18, 6.28, 11.73], [0.0, 5.03, 13.51], [-2.18, 6.28, 14.38], [-2.18, 3.77, 16.22], [0.0, 5.03, 18.07], [-2.18, 6.28, 18.93], [0.0, 5.03, 20.71], [-2.18, 6.28, 21.58], [-2.18, 3.77, 23.43], [0.0, 5.03, 25.27], [-2.18, 6.28, 26.14], [0.0, 5.03, 27.92], [-2.17, 6.29, 28.79], [-2.17, 3.77, 30.63], [-10.86, 1.24, 32.51], [-2.18, 6.27, 33.27], [-6.95, 4.68, 57.97], [-6.95, 2.8, 56.81], [-8.76, -2.86, 56.73], [-8.76, 2.8, 55.59], [-6.94, 4.68, 52.96], [-6.94, 2.79, 51.81], [-8.75, -2.86, 51.74], [-8.75, 2.79, 50.59], [-6.94, 4.68, 48.08], [-6.94, 2.79, 46.93], [-8.75, -2.86, 46.86], [-8.75, 2.79, 45.71], [-6.94, 4.68, 43.2], [-6.94, 2.79, 42.05], [-8.75, -2.86, 41.98], [-8.75, 2.79, 40.84], [-6.95, 4.67, 38.25], [-6.92, 2.78, 37.09], [-8.76, -2.88, 37.0], [-8.75, 2.76, 35.93], [-6.95, 0.91, 57.97], [-6.95, -0.97, 56.81], [-8.76, 0.91, 56.73], [-8.76, -0.97, 55.59], [-6.94, 0.91, 52.96], [-6.94, -0.98, 51.81], [-8.75, 0.91, 51.74], [-8.75, -0.98, 50.59], [-6.94, 0.91, 48.08], [-6.94, -0.98, 46.93], [-8.75, 0.91, 46.86], [-8.75, -0.98, 45.71], [-6.94, 0.91, 43.2], [-6.94, -0.98, 42.05], [-8.75, 0.91, 41.98], [-8.75, -0.98, 40.84], [-6.93, 0.92, 38.29], [-6.95, -0.97, 37.18], [-8.75, 0.93, 37.12], [-8.76, -0.94, 35.89], [-10.57, -2.86, 57.97], [-10.57, 2.8, 56.81], [-1.51, 0.91, 56.73], [-1.5, 6.57, 55.59], [-10.57, -2.86, 52.96], [-10.57, 2.79, 51.81], [-1.5, 0.91, 51.74], [-1.5, 6.56, 50.59], [-10.57, -2.86, 48.08], [-10.57, 2.79, 46.93], [-1.5, 0.91, 46.86], [-1.5, 6.56, 45.71], [-10.57, -2.86, 43.2], [-10.57, 2.79, 42.05], [-1.5, 0.91, 41.98], [-1.5, 6.56, 40.84], [-10.57, -2.87, 38.25], [-10.59, 2.79, 37.09], [-1.5, 0.9, 37.0], [-1.53, 6.55, 35.91], [-10.57, 0.91, 57.97], [-10.57, -0.97, 56.81], [-1.51, 4.68, 56.73], [-1.5, 2.8, 55.59], [-10.57, 0.91, 52.96], [-10.57, -0.98, 51.81], [-1.5, 4.68, 51.74], [-1.5, 2.79, 50.59], [-10.57, 0.91, 48.08], [-10.57, -0.98, 46.93], [-1.5, 4.68, 46.86], [-1.5, 2.79, 45.71], [-10.57, 0.91, 43.2], [-10.57, -0.98, 42.05], [-1.5, 4.68, 41.98], [-1.5, 2.79, 40.84], [-10.58, 0.92, 38.3], [-10.56, -0.97, 37.19], [-1.5, 4.69, 37.05], [-1.45, 2.81, 35.89], [-3.32, 0.91, 57.97], [-3.32, -0.97, 56.81], [-5.13, 0.91, 56.73], [-5.13, -0.97, 55.59], [-3.31, 0.91, 52.96], [-3.31, -0.98, 51.81], [-5.13, 0.91, 51.74], [-5.13, -0.98, 50.59], [-3.31, 0.91, 48.08], [-3.31, -0.98, 46.93], [-5.13, 0.91, 46.86], [-5.13, -0.98, 45.71], [-3.31, 0.91, 43.2], [-3.31, -0.98, 42.05], [-5.13, 0.91, 41.98], [-5.13, -0.98, 40.84], [-3.3, 0.91, 38.25], [-3.34, -0.98, 37.1], [-5.13, 0.91, 37.04], [-5.18, -0.97, 35.89], [-3.32, 4.68, 57.97], [-3.32, 2.8, 56.81], [-5.13, 4.68, 56.73], [-5.13, 2.8, 55.59], [-3.31, 4.68, 52.96], [-3.31, 2.79, 51.81], [-5.13, 4.68, 51.74], [-5.13, 2.79, 50.59], [-3.31, 4.68, 48.08], [-3.31, 2.79, 46.93], [-5.13, 4.68, 46.86], [-5.13, 2.79, 45.71], [-3.31, 4.68, 43.2], [-3.31, 2.79, 42.05], [-5.13, 4.68, 41.98], [-5.13, 2.79, 40.84], [-3.32, 4.68, 38.25], [-3.29, 2.79, 37.11], [-5.13, 4.67, 37.01], [-5.1, 2.78, 35.9]], "largest_force_eV_per_A": 0.062}, "notes_on_the_results": {"warnings": ["r²SCAN all but closes SnO's gap, so its edges are less sure."]}, "run_times": ["structure search with the learned potential PET-MAD and D3 (220 atoms): 422 s on 16 vCPUs (Intel Xeon).", "r²SCAN+rVV10 potentials and edges of a bulk crystal in our DFT code, 2 runs (4 to 5 atoms): 6 to 7 s each on 16 vCPUs (AMD EPYC, Intel Xeon).", "HSE06 band edges of a bulk crystal in our DFT code, 2 runs (4 to 5 atoms): 7 to 8 s each on 16 vCPUs (AMD EPYC).", "r²SCAN+rVV10 relaxation of a slab in our DFT code, 3 runs (100 to 220 atoms): 30 to 1,224 s each on 16 vCPUs (AMD EPYC, Intel Xeon).", "r²SCAN+rVV10 single point of a slab in our DFT code (220 atoms): 306 s on 60 vCPUs (Intel Xeon).", "r²SCAN+rVV10 single point of a slab in our DFT code, 2 runs (100 to 120 atoms): 67 to 169 s each on 16 vCPUs (Intel Xeon)."]}